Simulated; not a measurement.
{"formula": "Sc2Mo4Si5", "space_group": "Ibam", "property": "Bader charges", "method": {"name": "r²SCAN, with Bader's analysis of the density", "program": "our DFT code", "known_error": "In our tests on over 100 crystals, our DFT code's and VASP's mean charges of an element differed by 0.01 e in the median, and by about 0.3 e at most, in perchlorates, where our DFT code's match a calculation with all the electrons."}, "notes": ["Sites are numbered by element in the order of the structure's list, and are given only where an element's atoms differ by 0.05 e or more.", "A Bader charge is not an oxidation state: in a salt it's usually smaller, and in an alloy it also counts how the atoms share the space.", "Our own script averages the atoms' charges, and gives any maximum of the density on a bond between two like atoms of a non-metal or metalloid to those atoms.", "Electrons between the atoms, as in an electride, count as an atom's unless the density has a maximum there."], "values": {"mean_charges_e": {"Sc": 1.52, "Mo": 0.13, "Si": -0.72}, "charges_of_unlike_sites_e": {"Mo1": 0.18, "Mo2": 0.09, "Si1": -0.79, "Si2": -0.45, "Si3": -0.94}, "mean_basin_volumes_Å3": {"Sc": 10.4, "Mo": 16.0, "Si": 16.4}}, "structure": {"cell": {"a": 7.825, "b": 16.678, "c": 5.116}, "sites": [["Sc", "8j", 0.1201, 0.1422, 0], ["Mo", "8g", 0, 0.3092, 0.25], ["Mo", "8j", 0.2468, 0.4381, 0], ["Si", "4a", 0, 0, 0.25], ["Si", "8j", 0.0786, 0.5623, 0], ["Si", "8j", 0.2044, 0.7897, 0]], "relaxed_in": "r²SCAN", "starting_structure": "a guess, made by putting other elements into another crystal's structure, and relaxing or resizing it with learned potentials"}, "ground_state": {"method": "r²SCAN", "program": "our DFT code", "energy_above_hull_meV_per_atom": 33, "magnetic_order": "none"}, "run_times": {"this_property": ["Our DFT code, r²SCAN single point with Bader charges (22 atoms, 320 k-points): 28 s on 16 vCPUs (Intel Xeon)."]}}